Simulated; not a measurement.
{"formula": "Li6PS5At", "space_group": "Cc", "property": "Bader charges", "method": {"name": "r²SCAN, with Bader's analysis of the density", "program": "our DFT code", "known_error": "In our tests on over 100 crystals, our DFT code's and VASP's mean charges of an element differed by 0.01 e in the median, and by about 0.3 e at most, in perchlorates, where our DFT code's match a calculation with all the electrons."}, "notes": ["Sites are numbered by element in the order of the structure's list, and are given only where an element's atoms differ by 0.05 e or more.", "A Bader charge is not an oxidation state: in a salt it's usually smaller, and in an alloy it also counts how the atoms share the space.", "Our own script averages the atoms' charges, and gives any maximum of the density on a bond between two like atoms of a non-metal or metalloid to those atoms.", "The values leave out spin–orbit coupling.", "The remaining notes are on the crystal's structure and ground state.", "Nearly all the compounds of At from which the hull is built are copies of like elements' compounds, so a missing competing phase is likelier than usual.", "Spin–orbit coupling, left out unless a result names it, is strong in At. In our r²SCAN tests it raised four astatides' formation energies by 0.2 eV per At atom, lowered KAtF₄'s by as much, and narrowed the astatides' gaps by up to 0.9 eV.", "The gap in r²SCAN is typically 20 to 30% too narrow, by our tests.", "With spin–orbit coupling a gap in r²SCAN is usually too narrow, so it needn't be nearer the real one than the gap without."], "values": {"mean_charges_e": {"Li": 0.89, "P": 1.59, "S": -1.21, "At": -0.86}, "charges_of_unlike_sites_e": {"S1": -1.74, "S2": -1.09, "S3": -1.07, "S4": -1.07, "S5": -1.09}, "mean_basin_volumes_Å3": {"Li": 3.9, "P": 10.2, "S": 35.2, "At": 57.4}}, "structure": {"cell": {"a": 12.573, "b": 7.253, "c": 12.393, "beta": 109.31}, "sites": [["Li", "4a", 0, 0.0059, 0], ["Li", "4a", 0.0176, 0.4928, 0.0004], ["Li", "4a", 0.1952, 0.0459, 0.7602], ["Li", "4a", 0.1971, 0.4433, 0.7611], ["Li", "4a", 0.2058, 0.1934, 0.5082], ["Li", "4a", 0.4283, 0.2497, 0.1793], ["P", "4a", 0.4598, 0.2464, 0.7391], ["S", "4a", 0.0866, 0.2458, 0.6158], ["S", "4a", 0.1329, 0.2554, 0.3002], ["S", "4a", 0.4009, 0.48, 0.7936], ["S", "4a", 0.4011, 0.0155, 0.7964], ["S", "4a", 0.4066, 0.2433, 0.5637], ["At", "4a", 0.2058, 0.2388, 0.9838]], "relaxed_in": "r²SCAN", "starting_structure": "a guess, made by putting other elements into another crystal's structure, with its cell estimated from like compounds, by learned potentials and a fit to DFT's volumes"}, "ground_state": {"method": "r²SCAN", "program": "our DFT code", "energy_above_hull_meV_per_atom": 0, "magnetic_order": "none"}, "run_times": {"this_property": ["Our DFT code, r²SCAN single point with Bader charges (26 atoms, 72 k-points): 18 s on 16 vCPUs (Intel Xeon)."]}}